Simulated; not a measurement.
{"material": "R-3 ZnSnF₆(01-12) on I4₁/amd TiO₂(101)", "family": "junctions of semiconductors and insulators", "design": {"substrate": "TiO2 I4_1/amd", "film": "ZnSnF6", "fit": 1}, "method": "One abrupt interface between two stoichiometric slabs in vacuum, at 0 K, with the film strained to the substrate. Indices are on the axes of each space group's standard setting. Each crystal was relaxed beforehand in r²SCAN+rVV10 in VASP. The learned potential PET-MAD ranked its faces and endings, and with D3 chose the arrangement, and but for magnetic metals and some other magnets set the film's thinning and inner displacements and each slab's far face, which DFT holds as they are. r²SCAN+rVV10 in our DFT code (PAW, 480 eV, dipole correction) relaxed up to 6 Å on each side of the interface, and the same atoms of each slab alone, for up to three pairs of endings. The values are those of the pair with the highest work of separation less the cost of its two cuts, which is the potential's less what the bare slabs gain in DFT. Band edges are those of the unstrained bulk crystals in HSE06, plus any spin–orbit shift from r²SCAN in VASP, lined up by the atoms' potentials in each slab's middle, and followed to the interface along any field there.", "check_against_measurements": {"summary": "The valence offsets were compared with published measurements on 103 pairs, whatever face was measured, and the conduction offsets on 40, many of them derived from measured gaps. They were 0.91 and 0.93 eV off (root mean square). Half of the valence offsets were within 0.38 eV, but 19 missed by over 1 eV, and the worst by 3.9 eV. Sorted afterwards, those with a face that is said to be made neutral by a partly filled plane, or with a warning of a field, did no better than predicting no change, and those with a gap of over 6 eV were about 1.2 eV off. The work and the dipole are unchecked. About a fifth of the library was added after this comparison: most of its magnets, ordered alloys and semimetals, every crystal of over 24 atoms, and those with Pr, Nd or a noble gas.", "properties": {"valence offset": {"bar": "missed, with a mean error in a change of 0.92 eV, against a bar of 0.35 and 1.76 for predicting no change", "least_change_taken_as_resolved": "0.95 eV"}, "conduction offset": {"bar": "missed, with a mean error in a change of 0.70 eV, against a bar of 0.35 and 1.42 for predicting no change", "least_change_taken_as_resolved": "0.95 eV"}}}, "known_limit": "Our DFT code often warns that a k-mesh, which is shifted off Γ, lacks the crystal's symmetry. For 107 bulk crystals with that warning, the HSE06 gaps were within 0.1 eV of VASP's. Its effect on the slabs is untested.", "warnings": ["Nothing tests how far the two crystals would react in time, or whether this interface could be grown. Other faces, endings or oxygen contents can give very different values."], "caution": "Some of these results are doubtful; see the notes after them.", "substrate": {"formula": "TiO2", "space_group": "I4_1/amd", "lattice_lengths_A": [3.785, 3.785, 9.516], "face": "(101)", "cells_in_the_ending": 1, "outer_planes_before_relaxing": "O, TiO at 0.8 Å, TiO at 1.5 Å, O at 2.3 Å", "on_the_relaxed_bare_face": "each element's outermost atom lies at a depth of 0.0 Å for O and 0.8 Å for Ti", "hse06_gap_eV": 3.59, "r2scan_rvv10_gap_without_spin_orbit_coupling_eV": 2.48, "spin_orbit_coupling_included": false, "bare_ionisation_energy_eV": 8.53, "bare_electron_affinity_eV": 4.94}, "film": {"formula": "ZnSnF6", "space_group": "R-3", "lattice_lengths_A": [5.0, 5.0, 13.991], "face": "(01-12)", "cells_in_the_ending": 1, "outer_planes_before_relaxing": "F, F₂ at 1.3 Å, ZnSn at 1.8 Å, F₂ at 2.4 Å (the cut goes through a plane of F₂, and leaves it partly filled, with F)", "on_the_relaxed_bare_face": "each element's outermost atom lies at a depth of 0.0 Å for F, 1.8 Å for Sn and 2.0 Å for Zn", "note": "The lattice lengths are the unstrained crystal's, and the bare levels the strained film's.", "hse06_gap_eV": 6.33, "r2scan_rvv10_gap_without_spin_orbit_coupling_eV": 4.55, "spin_orbit_coupling_included": true, "bare_ionisation_energy_eV": 11.84, "bare_electron_affinity_eV": 5.52}, "fit": "2 cells of ZnSnF₆(01-12) on 3 of TiO₂(101), with [2-201] along [1-3-1], in 58.2 Å² and 188 atoms; the film is strained by +3.5% and +2.4% in the plane and −0.1% along its normal", "values": {"valence_offset_eV": -2.35, "conduction_offset_eV": 0.38, "work_of_separation_J_per_m2": 0.52, "shortest_distance_across_A": 2.01, "interface_dipole_eV": 0.96, "alignment": "straddling (type I), with the lower conduction edge in TiO₂ and the higher valence edge in TiO₂"}, "standard_errors": {}, "definitions": {"valence_offset_eV": "The film's valence edge less the substrate's.", "conduction_offset_eV": "The film's conduction edge less the substrate's.", "work_of_separation_J_per_m2": "The energy to part the interface into two relaxed slabs, with the film still strained.", "shortest_distance_across_A": "The shortest distance between an atom of the substrate and one of the film.", "interface_dipole_eV": "How far joining raises the film's levels against the substrate's, from where a common vacuum level puts them."}, "search": ["the learned potential PET-MAD, with D3's dispersion, relaxed 32 placings, and has a work of separation of 0.56 J/m² for this one", "TiO₂ ends, before relaxing and in one cell of its face, in O, TiO at 0.8 Å, TiO at 1.5 Å, O at 2.3 Å", "ZnSnF₆ ends, before relaxing and in one cell of its face, in F, F₂ at 1.3 Å, ZnSn at 1.8 Å, F₂ at 2.4 Å (the cut goes through a plane of F₂, and leaves it partly filled, with F)"], "other_endings": [], "bonding": "shortest distance across 2.01 Å (Zn–O, the film's atom first); contacts within 1.17 times their covalent radii and 0.7 Å of both atoms' shortest: Zn–O 1.7 per nm² at 2.01 Å, F–Ti 3.4 per nm² at 2.11 Å", "structure": {"cell_A": [[-5.678, -5.121, 0.0], [5.678, -5.121, 0.0], [0.0, 0.0, 53.76]], "symbols": "O Ti O O Ti O O Ti O O Ti O O Ti O O Ti O O Ti O O Ti O O Ti O O Ti O O Ti O O Ti O O Ti O O Ti O O Ti O O Ti O O Ti O O Ti O O Ti O O Ti O O Ti O O Ti O O Ti O O Ti O O Ti O O Ti O O Ti O O Ti O O Ti O O Ti O O Ti O O Ti O O Ti O O Ti O O Ti O O Ti O F F F Zn Sn F F F F F F Zn Sn F F F F F F Zn Sn F F F F F F Zn Sn F F F F F F Zn Sn F F F F F F Zn Sn F F F F F F Zn Sn F F F F F F Zn Sn F F F F F F Zn Sn F F F F F F Zn Sn F F F", "substrate_atoms": 108, "positions_from_the_learned_potential_A": [[-1.9, -4.17, 7.15], [-1.9, -2.56, 8.0], [-0.0, -2.06, 7.78], [3.78, -5.73, 8.55], [-0.01, -0.23, 8.57], [-1.89, -3.5, 9.51], [-0.0, -0.62, 10.61], [-1.89, -3.98, 11.41], [0.0, -3.58, 11.53], [-1.89, -2.1, 12.09], [-0.0, -1.74, 12.24], [-1.89, -5.01, 12.97], [-0.0, -2.07, 14.14], [-0.0, -0.22, 14.87], [-0.0, -4.98, 15.02], [-1.89, -3.5, 15.61], [-0.0, -3.13, 15.75], [-0.0, -1.29, 16.49], [-0.0, -3.47, 17.66], [-0.0, -1.62, 18.39], [3.79, -6.38, 18.54], [-1.89, -4.9, 19.12], [-0.0, -4.53, 19.27], [-0.0, -2.69, 20.0], [-0.0, -4.87, 21.18], [-0.0, -3.02, 21.91], [-1.89, -2.65, 22.01], [0.0, -1.18, 22.61], [3.78, -5.9, 22.74], [-0.01, -4.13, 23.51], [3.8, -6.31, 24.62], [0.01, -4.51, 25.54], [-1.89, -4.12, 25.6], [-0.03, -2.63, 26.23], [-1.89, -2.14, 26.11], [3.77, -5.65, 27.02], [1.89, -4.17, 7.15], [1.89, -2.56, 8.0], [-1.89, -7.18, 7.78], [-3.79, -5.73, 8.55], [-1.9, -5.35, 8.57], [1.89, -3.5, 9.51], [-1.89, -5.74, 10.61], [1.9, -3.98, 11.41], [3.79, -3.58, 11.53], [1.89, -2.1, 12.09], [-1.89, -6.86, 12.24], [1.89, -5.01, 12.97], [-1.89, -7.19, 14.14], [-1.89, -5.34, 14.87], [3.79, -4.98, 15.02], [1.89, -3.5, 15.61], [-1.89, -8.26, 15.75], [-1.89, -6.41, 16.49], [3.79, -3.47, 17.66], [-1.89, -6.74, 18.39], [-3.79, -6.38, 18.54], [1.89, -4.9, 19.12], [3.79, -4.53, 19.27], [-1.89, -7.81, 20.0], [3.79, -4.87, 21.18], [-1.89, -8.14, 21.91], [1.89, -2.66, 22.01], [-1.89, -6.31, 22.61], [-3.79, -5.92, 22.77], [3.78, -4.11, 23.51], [-3.78, -6.36, 24.64], [3.79, -4.46, 25.56], [1.89, -4.11, 25.53], [-1.89, -7.78, 26.33], [1.88, -2.18, 26.23], [-3.77, -5.64, 26.99], [-0.0, -9.29, 7.15], [-0.0, -7.68, 8.0], [1.89, -7.18, 7.78], [-0.0, -5.73, 8.55], [1.88, -5.35, 8.57], [-0.0, -8.62, 9.51], [1.89, -5.74, 10.61], [0.0, -9.1, 11.41], [-3.79, -3.58, 11.53], [-0.0, -7.22, 12.09], [1.89, -6.86, 12.24], [-0.0, -10.13, 12.97], [1.89, -7.19, 14.14], [1.89, -5.34, 14.87], [-3.79, -4.98, 15.02], [-0.0, -8.62, 15.61], [1.89, -8.26, 15.75], [1.89, -6.41, 16.49], [-3.79, -3.47, 17.66], [1.89, -6.74, 18.39], [-0.0, -6.38, 18.54], [-0.0, -10.02, 19.12], [-3.79, -4.53, 19.27], [1.89, -7.81, 20.0], [-3.79, -4.87, 21.18], [1.89, -8.14, 21.91], [0.0, -7.78, 22.02], [1.89, -6.3, 22.62], [-0.0, -5.91, 22.77], [-3.76, -4.13, 23.51], [-0.01, -6.36, 24.64], [-3.78, -4.5, 25.53], [0.0, -9.24, 25.52], [1.93, -7.74, 26.2], [0.02, -7.3, 26.22], [0.01, -5.66, 27.0], [-0.9, -2.2, 46.61], [0.81, -4.01, 45.27], [3.67, -4.44, 45.23], [-3.63, -5.42, 44.64], [-0.8, -2.89, 44.85], [0.45, -1.41, 44.31], [-2.46, -6.98, 44.32], [-0.68, -3.48, 42.95], [2.18, -4.65, 42.83], [4.01, -6.38, 41.52], [1.24, -1.84, 41.53], [-0.48, -2.85, 41.02], [-3.32, -5.41, 41.02], [3.46, -3.83, 40.52], [0.68, -4.45, 40.52], [-3.11, -6.12, 39.18], [-0.21, -2.13, 39.18], [1.67, -3.8, 37.84], [-1.11, -4.42, 37.85], [-2.84, -5.41, 37.34], [-0.0, -2.85, 37.35], [1.1, -1.27, 36.84], [-1.67, -1.89, 36.84], [0.21, -3.56, 35.51], [3.11, -4.69, 35.5], [-0.69, -1.24, 34.16], [-3.47, -6.98, 34.17], [0.48, -2.85, 33.7], [-2.36, -5.4, 33.7], [-1.24, -3.86, 33.13], [1.66, -4.44, 33.16], [-2.17, -6.07, 31.85], [0.59, -2.24, 31.78], [2.5, -3.86, 30.43], [-0.32, -4.31, 30.06], [3.63, -5.46, 29.9], [0.92, -2.76, 29.91], [-3.77, -6.19, 29.73], [-0.76, -1.79, 29.35], [1.61, -3.15, 28.13], [-0.9, -7.32, 46.61], [0.81, -9.14, 45.27], [-2.01, -4.44, 45.23], [2.05, -5.42, 44.64], [-0.8, -8.01, 44.85], [0.45, -6.53, 44.31], [3.22, -6.98, 44.32], [-0.68, -8.6, 42.95], [-3.5, -4.65, 42.83], [-1.66, -6.38, 41.52], [1.24, -6.96, 41.53], [-0.48, -7.97, 41.02], [2.36, -5.41, 41.02], [-2.22, -3.83, 40.52], [0.68, -9.57, 40.52], [2.57, -6.12, 39.18], [-0.21, -7.25, 39.18], [-4.01, -3.8, 37.84], [4.57, -4.42, 37.85], [2.84, -5.41, 37.34], [-0.0, -7.97, 37.35], [1.1, -6.39, 36.84], [-1.67, -7.01, 36.84], [0.21, -8.68, 35.51], [-2.57, -4.69, 35.5], [-0.69, -6.36, 34.16], [2.21, -6.98, 34.17], [0.48, -7.97, 33.69], [3.32, -5.41, 33.67], [-1.23, -8.97, 33.14], [-4.0, -4.42, 33.13], [3.49, -6.1, 31.8], [0.69, -7.29, 31.78], [-3.24, -3.67, 30.09], [-0.41, -9.47, 30.33], [-2.07, -5.26, 30.06], [0.67, -7.85, 29.9], [1.89, -6.34, 29.4], [-1.01, -6.83, 29.6], [0.33, -8.36, 28.06]], "relaxed_positions_A": [[-1.9, -4.17, 7.15], [-1.9, -2.56, 8.0], [-0.0, -2.06, 7.78], [3.78, -5.73, 8.55], [-0.01, -0.23, 8.57], [-1.89, -3.5, 9.51], [-0.0, -0.62, 10.61], [-1.89, -3.98, 11.41], [0.0, -3.58, 11.53], [-1.89, -2.1, 12.09], [0.0, -1.74, 12.24], [-1.89, -5.01, 12.97], [0.0, -2.07, 14.14], [0.0, -0.22, 14.87], [0.0, -4.98, 15.02], [-1.89, -3.5, 15.61], [0.0, -3.13, 15.75], [0.0, -1.29, 16.49], [0.0, -3.47, 17.66], [0.0, -1.62, 18.39], [3.79, -6.38, 18.54], [-1.89, -4.9, 19.12], [0.0, -4.53, 19.27], [0.0, -2.69, 20.0], [0.0, -4.87, 21.18], [0.0, -3.02, 21.91], [-1.89, -2.64, 22.03], [-0.0, -1.18, 22.63], [3.79, -5.9, 22.74], [-0.03, -4.12, 23.52], [3.8, -6.29, 24.67], [0.0, -4.48, 25.51], [-1.89, -4.08, 25.63], [-0.02, -2.61, 26.2], [-1.89, -2.13, 26.15], [3.75, -5.64, 27.15], [1.89, -4.17, 7.15], [1.89, -2.56, 8.0], [-1.89, -7.18, 7.78], [-3.79, -5.73, 8.55], [-1.9, -5.35, 8.57], [1.89, -3.5, 9.51], [-1.89, -5.74, 10.61], [1.9, -3.98, 11.41], [3.79, -3.58, 11.53], [1.89, -2.1, 12.09], [-1.89, -6.86, 12.24], [1.89, -5.01, 12.97], [-1.89, -7.19, 14.14], [-1.89, -5.34, 14.87], [3.79, -4.98, 15.02], [1.89, -3.5, 15.61], [-1.89, -8.26, 15.75], [-1.89, -6.41, 16.49], [3.79, -3.47, 17.66], [-1.89, -6.74, 18.39], [-3.79, -6.38, 18.54], [1.89, -4.9, 19.12], [3.79, -4.53, 19.27], [-1.89, -7.81, 20.0], [3.79, -4.87, 21.18], [-1.89, -8.14, 21.91], [1.89, -2.67, 22.04], [-1.89, -6.31, 22.61], [-3.78, -5.91, 22.76], [3.78, -4.11, 23.53], [-3.76, -6.35, 24.64], [3.78, -4.41, 25.51], [1.89, -4.11, 25.51], [-1.89, -7.78, 26.31], [1.88, -2.14, 26.22], [-3.77, -5.63, 26.99], [-0.0, -9.29, 7.15], [-0.0, -7.68, 8.0], [1.89, -7.18, 7.78], [-0.0, -5.73, 8.55], [1.88, -5.35, 8.57], [-0.0, -8.62, 9.51], [1.89, -5.74, 10.61], [0.0, -9.1, 11.41], [-3.79, -3.58, 11.53], [0.0, -7.22, 12.09], [1.89, -6.86, 12.24], [0.0, -10.13, 12.97], [1.89, -7.19, 14.14], [1.89, -5.34, 14.87], [-3.79, -4.98, 15.02], [0.0, -8.62, 15.61], [1.89, -8.26, 15.75], [1.89, -6.41, 16.49], [-3.79, -3.47, 17.66], [1.89, -6.74, 18.39], [0.0, -6.38, 18.54], [0.0, -10.02, 19.12], [-3.79, -4.53, 19.27], [1.89, -7.81, 20.0], [-3.79, -4.87, 21.18], [1.89, -8.14, 21.91], [0.0, -7.79, 22.04], [1.89, -6.3, 22.64], [-0.0, -5.91, 22.76], [-3.74, -4.13, 23.52], [-0.03, -6.35, 24.64], [-3.79, -4.47, 25.5], [-0.0, -9.24, 25.49], [1.92, -7.72, 26.18], [0.02, -7.27, 26.22], [0.0, -5.64, 26.99], [-0.88, -2.38, 46.48], [0.83, -4.2, 45.14], [3.68, -4.63, 45.11], [-3.61, -5.61, 44.52], [-0.79, -3.07, 44.72], [0.47, -1.59, 44.19], [-2.44, -7.16, 44.2], [-0.66, -3.67, 42.82], [2.2, -4.83, 42.71], [4.03, -6.56, 41.4], [1.25, -2.02, 41.4], [-0.46, -3.03, 40.89], [-3.31, -5.59, 40.9], [3.48, -4.02, 40.39], [0.7, -4.63, 40.39], [-3.09, -6.3, 39.06], [-0.2, -2.31, 39.05], [1.69, -3.99, 37.72], [-1.09, -4.6, 37.72], [-2.82, -5.59, 37.22], [0.01, -3.03, 37.22], [1.12, -1.46, 36.72], [-1.66, -2.07, 36.71], [0.22, -3.74, 35.38], [3.12, -4.87, 35.38], [-0.67, -1.42, 34.04], [-3.45, -7.16, 34.05], [0.48, -3.03, 33.57], [-2.34, -5.59, 33.58], [-1.24, -4.04, 33.03], [1.66, -4.6, 33.07], [-2.16, -6.25, 31.74], [0.61, -2.43, 31.68], [2.49, -4.08, 30.21], [-0.34, -4.48, 29.98], [3.64, -5.47, 29.15], [0.9, -2.94, 29.81], [-3.8, -6.36, 29.66], [-0.74, -2.01, 29.18], [1.63, -3.24, 28.01], [-0.88, -7.5, 46.48], [0.83, -9.32, 45.14], [-2.0, -4.63, 45.11], [2.07, -5.61, 44.52], [-0.79, -8.2, 44.72], [0.47, -6.71, 44.19], [3.24, -7.16, 44.2], [-0.66, -8.79, 42.82], [-3.48, -4.83, 42.71], [-1.65, -6.56, 41.4], [1.25, -7.14, 41.4], [-0.46, -8.15, 40.89], [2.37, -5.59, 40.9], [-2.2, -4.02, 40.39], [0.7, -9.75, 40.39], [2.58, -6.3, 39.06], [-0.2, -7.43, 39.05], [-3.99, -3.99, 37.72], [4.59, -4.6, 37.72], [2.85, -5.59, 37.22], [0.01, -8.15, 37.22], [1.12, -6.58, 36.72], [-1.66, -7.19, 36.71], [0.22, -8.86, 35.38], [-2.56, -4.87, 35.38], [-0.67, -6.55, 34.04], [2.23, -7.16, 34.05], [0.51, -8.15, 33.56], [3.34, -5.59, 33.5], [-1.22, -9.12, 33.07], [-3.98, -4.61, 33.02], [3.49, -6.23, 31.67], [0.66, -7.47, 31.67], [-3.28, -3.85, 29.96], [-0.47, -9.62, 30.1], [-2.09, -5.42, 29.95], [0.65, -8.01, 29.8], [1.85, -6.53, 29.26], [-1.03, -6.98, 29.49], [0.29, -8.46, 27.94]], "largest_force_eV_per_A": 0.03}, "notes_on_the_results": {"warnings": ["ZnSnF₆'s bare levels, and so the dipole, are those of its partly filled plane, and may be far from a real surface's. So may the line-up, where the crystals hardly bond."]}, "run_times": ["structure search with the learned potential PET-MAD and D3 (188 atoms): 406 s on 16 vCPUs (Intel Xeon).", "r²SCAN+rVV10 potentials and edges of a bulk crystal in our DFT code, 2 runs (6 to 8 atoms): 4 to 7 s each on 16 vCPUs (AMD EPYC, Intel Xeon).", "HSE06 band edges of a bulk crystal in our DFT code, 2 runs (6 to 8 atoms): 8 to 13 s each on 16 vCPUs (AMD EPYC).", "r²SCAN+rVV10 relaxation of a slab in our DFT code, 4 runs (80 to 188 atoms): 27 to 1,796 s each on 16 vCPUs (AMD EPYC, Intel Xeon).", "r²SCAN+rVV10 single point of a slab in our DFT code, 3 runs (80 to 188 atoms): 44 to 306 s each on 16 vCPUs (AMD EPYC, Intel Xeon)."]}